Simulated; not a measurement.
{"material": "perovskite BaTiO₃ with 4 La for Ba and 4 Ga for Ti in 8 formula units, with its cations in a quasi-random order, stress-free", "wanted": "its energy against competing phases", "series": ["perovskite ATiO₃ with 4 La for A and 4 Ga for Ti in 8 formula units, with its cations in a quasi-random order, stress-free: A changes", "perovskite BaTiO₃ with 4 La for Ba and 4 M for Ti in 8 formula units, with its cations in a quasi-random order, stress-free: M changes", "perovskite BaTiO₃ with 4 La for Ba in 8 formula units, made neutral, with its cations in a quasi-random order, stress-free: what makes it neutral changes", "perovskite BaTiO₃ with n times 1 La for Ba and 1 Ga for Ti, with its cations in a quasi-random order, stress-free: the share changes"], "method": "Plane-wave PAW DFT in VASP 6.6.1 (a patched build, r10), at 0 K and without spin, in a neutral periodic cell, Ba₄La₄Ti₄Ga₄O₂₄. It has a cutoff of 600 eV, mostly the GW potentials, a correction for Pulay stress, and 8 k-points, moved a quarter of a step off Γ. Its cations' order is the one in that cell whose pair correlations are nearest to a random alloy's. The learned potential PET-MAD searched for distortions from 34 shaken starts, and PBEsol relaxed its lowest 2 minima and went on from the lowest. As the cell repeats, its added La and Ga atoms form an endless network of sites under 4 Å apart. Each functional relaxed the atoms and the lattice itself, and went on downhill wherever a vibration at Γ was unstable, alone or with a strain, whose stiffness was taken from the learned potential. So only distortions with this cell's period were tried. Each other phase has its own search and relaxations, in a cell and on a k-mesh of its own. HSE06's energies are for the r²SCAN+rVV10 structures, as PBEsol's on a fine k-mesh plus the hybrid's change from it on a coarse one.", "definitions": "A formula unit is that of the undoped host, BaTiO₃, with its share of any added or missing atoms. Energies have no zero-point or thermal part, and no surfaces. A cell's framework is the bonds of the cations on Ti's sites, up to 1.3 times each one's mean length. The cell counts as its phase while it keeps most of the ideal framework's bonds, gains few others, and keeps roughly its shape, so it may be tilted, distorted, or rebuilt around a dopant. Coordinations are Hoppe's effective ones. Other compounds of these elements, which weren't tried, may lie lower.", "known_errors": ["These energies have no check against measurements for such oxides.", "In four cases, finer k-meshes moved these energies by up to 1.5 meV per formula unit (6% of that difference), and HSE06's by up to 4 meV (1% of that one).", "A doped cell is one arrangement, and not an average over them. So the arrangement, and the cell's shape, can decide the sign of a change, and of a trend with the share.", "The learned potential slightly favours polar forms. Of the first 135 cells that were searched again from another seed, two ended lower, by 1 and 4 meV per formula unit. "], "a_formula_unit_could_split_into": {"perovskite BaTiO₃": 0.5, "perovskite LaGaO₃": 0.5}, "its energy over the compounds into which it could split, in meV per formula unit": {"r²SCAN+rVV10": 49.3, "PBEsol": 55.4, "LDA": 40.2, "HSE06": 59.6, "methods_agree_on_the_sign": "yes"}, "each_phase_in_r²SCAN+rVV10": {"perovskite": {"space_group": "Cc", "a_b_c_A": [3.927, 3.927, 3.952], "volume_per_formula_unit_A3": 60.94, "mean_bond_A_and_coordination": {"Ba": [2.824, 11.7], "La": [2.692, 11.1], "Ti": [1.954, 5.9], "Ga": [1.99, 6.0]}, "framework's_bonds": {"ideal": 48, "lost": 0, "new": 0}, "largest_shift_from_an_ideal_site_A": 0.25, "HSE06_gap_eV": 4.03}, "perovskite BaTiO₃": {"space_group": "R3m", "a_b_c_A": [4.005, 4.005, 4.007], "volume_per_formula_unit_A3": 64.27, "mean_bond_A_and_coordination": {"Ba": [2.829, 11.9], "Ti": [1.952, 5.1]}, "framework's_bonds": {"ideal": 24, "lost": 0, "new": 0}, "largest_shift_from_an_ideal_site_A": 0.19, "HSE06_gap_eV": 3.87}, "perovskite LaGaO₃": {"space_group": "Pnma", "a_b_c_A": [3.891, 3.891, 3.883], "volume_per_formula_unit_A3": 58.8, "mean_bond_A_and_coordination": {"La": [2.592, 8.6], "Ga": [1.977, 6.0]}, "framework's_bonds": {"ideal": 24, "lost": 0, "new": 0}, "largest_shift_from_an_ideal_site_A": 0.39, "HSE06_gap_eV": 5.5}}, "run_times": ["a search with the learned potential PET-MAD, 3 runs (20 to 40 atoms): 81 to 149 s each on 16 vCPUs (AMD EPYC).", "PBEsol relaxation in VASP, 3 runs (40 atoms): 727 to 1,277 s each on 32 vCPUs (AMD EPYC).", "PBEsol forces on displaced atoms in VASP, 7 runs (40 atoms): 2,139 to 3,043 s each on 32 vCPUs (AMD EPYC).", "r²SCAN+rVV10 relaxation in VASP, 2 runs (40 atoms): 1,439 to 1,668 s each on 32 vCPUs (AMD EPYC, Intel Xeon).", "PBEsol permittivity and Born charges by perturbation theory in VASP, 2 runs (40 atoms): 2,605 to 3,449 s each on 32 vCPUs (AMD EPYC).", "r²SCAN+rVV10 forces on displaced atoms in VASP, 5 runs (40 atoms): 1,191 to 2,146 s each on 32 vCPUs (AMD EPYC).", "r²SCAN+rVV10 forces on a crystal that slides across the grid in VASP, 5 runs (20 to 40 atoms): 327 to 2,911 s each on 16 vCPUs (AMD EPYC, Intel Xeon).", "r²SCAN+rVV10 relaxation under constant forces in VASP, 4 runs (40 atoms): 1,436 to 1,951 s each on 32 vCPUs (AMD EPYC).", "r²SCAN+rVV10 levels on a fine mesh in VASP (40 atoms): 1,929 s on 32 vCPUs (AMD EPYC).", "PBEsol relaxation under constant forces in VASP, 2 runs (40 atoms): 495 to 665 s each on 32 vCPUs (AMD EPYC).", "PBEsol levels on a fine mesh in VASP, 2 runs (40 atoms): 565 to 937 s each on 32 vCPUs (AMD EPYC).", "LDA relaxation in VASP (40 atoms): 455 s on 32 vCPUs (Intel Xeon).", "LDA forces on displaced atoms in VASP, 4 runs (40 atoms): 220 to 1,322 s each on 32 vCPUs (AMD EPYC, Intel Xeon).", "LDA permittivity and Born charges by perturbation theory in VASP (40 atoms): 2,170 s on 32 vCPUs (AMD EPYC).", "LDA relaxation under constant forces in VASP, 2 runs (40 atoms): 311 to 522 s each on 32 vCPUs (AMD EPYC).", "LDA levels on a fine mesh in VASP (40 atoms): 958 s on 32 vCPUs (AMD EPYC).", "HSE06 single point in VASP, 3 runs (20 to 40 atoms): 410 to 817 s each on 32 vCPUs (AMD EPYC).", "dielectric-dependent hybrid single point in VASP (40 atoms): 1,052 s on 32 vCPUs (AMD EPYC).", "PBEsol relaxation in VASP, 7 runs (20 atoms): 166 to 456 s each on 16 vCPUs (AMD EPYC, Intel Xeon).", "PBEsol forces on displaced atoms in VASP, 4 runs (20 atoms): 699 to 845 s each on 16 vCPUs (AMD EPYC).", "r²SCAN+rVV10 relaxation in VASP, 2 runs (20 atoms): 628 to 1,291 s each on 16 vCPUs (AMD EPYC).", "PBEsol permittivity and Born charges by perturbation theory in VASP, 2 runs (20 atoms): 640 to 1,120 s each on 16 vCPUs (AMD EPYC, Intel Xeon).", "r²SCAN+rVV10 forces on displaced atoms in VASP, 5 runs (20 atoms): 716 to 1,835 s each on 16 vCPUs (AMD EPYC).", "LDA relaxation in VASP, 2 runs (20 atoms): 128 to 174 s each on 16 vCPUs (AMD EPYC, Intel Xeon).", "LDA forces on displaced atoms in VASP, 3 runs (20 atoms): 175 to 547 s each on 16 vCPUs (AMD EPYC, Intel Xeon).", "PBEsol levels on a fine mesh in VASP, 2 runs (20 atoms): 291 to 323 s each on 16 vCPUs (AMD EPYC)."]}